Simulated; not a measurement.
{"title": "Ordered monolayers of R–SH (R = octadecyl) on bare α-Al₂O₃(0001)", "method": "Plane-wave PAW DFT in VASP 6.6.1, at 0 K with no vibrations. rev-vdW-DF2 relaxed the structures, and r²SCAN+rVV10, optB88-vdW and BEEF-vdW are single points on those. The three vdW-DFs use VASP's recommended PAW datasets at 500 eV, and r²SCAN+rVV10 harder ones at 600 eV. The single points have real-space projectors, a dipole correction and on a metal a finer mesh of k-points than the relaxations. Smearing is Gaussian, of 0.15 eV on a metal and otherwise 0.03, and energies are extrapolated to none. At each density, rigid molecules with extended chains were packed from random starts, the learned potential PET-MAD-S with D3 relaxed and varied the best of those, and DFT relaxed the lowest few. The free molecule is the lowest of up to four conformers, with its chain extended. A second search on the potential began from the lowest arrangements of the heads and their protons that it had found with ethyl tails. Where a layer seemed to lie too high it had a further start, which was built from a like layer with another tail or on a like face, or came from a longer search on the potential.", "known_errors": "This kind of calculation missed our marks against measured monolayers, each of which was compared at its measured density, or else at the one with the lowest energy per molecule. For 33 layers the change of work function was off by 0.5 to 0.6 eV (69 to 87%, by the functional), mostly too negative, which is about as poor as guessing one value. Only 8 of those were measured from a clean face, and there rev-vdW-DF2 was off by 0.4 eV (56%). The tilts of 22 were off by 23° (109%), mostly too large. The thicknesses of 13 were off by 18%, and the densities of 18 by 19%, both mostly too small. The energies are unchecked. A second, harder search of 55 random layers found a packing over 0.1 eV lower for 3 of them, by up to 0.3 eV (16%). It moved their changes of work function, which depend strongly on the packing, by about 0.14 eV (12%) on average, and by up to 1.6 eV. Finer k-points moved 16 layers' energies by at most 0.02 eV (0.3% on average). The layer is a perfect crystal with at most three molecules in its cell, on a flat face. So small a cell can space the heads unevenly, which overstates a layer's crowding. A real layer has disordered chains, domains and pinholes, and may rebuild the face, as thiolates do on Cu, Ag and Au by binding adatoms. The search started from the stated form of the head, with acidic protons free to move, so another form may be lower. No barrier to forming the layer, or to its falling apart, was calculated. The energies leave out the entropy that a gas loses on binding, and any solvent, so they don't by themselves say which density forms. ", "face": {"name": "bare α-Al₂O₃(0001)", "made": "The slab was cut from the bulk crystal, with 4 Al–O₃–Al layers, of which the lowest is held. Its back is bare and relaxed. It keeps the lattice constants of r²SCAN+rVV10, and was relaxed again in each layer's own cell."}, "molecule": {"formula": "C₁₈H₃₈S", "smiles": "SCCCCCCCCCCCCCCCCCC", "R": "octadecyl"}, "equation": "R–SH → RS* + H*", "notation": "* marks what is on the face, and a negative energy is downhill from the clean face and the gas. The H* is on one of the face's anions. A tilt is from the face's normal, and the thickness runs from the clean face's highest atom to each molecule's highest, both other than H, and is averaged over the cell's molecules. The change of work function is that of the vacuum level over the face, against that under the slab. It leaves out band bending.", "layers": [{"molecules_per_nm²": 5.11, "area_per_molecule_Å²": 19.6, "molecules_in_the_cell": 1, "k_points": "4×4", "energy_of_the_equation_per_molecule_eV": {"rev-vdW-DF2": -2.78, "r²SCAN+rVV10": -2.89, "optB88-vdW": -3.48, "BEEF-vdW": -2.08}, "energy_per_area_in_rev-vdW-DF2_eV_per_nm²": -14.2, "change_of_work_function_eV": {"rev-vdW-DF2": 0.65, "r²SCAN+rVV10": 0.8, "optB88-vdW": 0.68, "BEEF-vdW": 0.79}, "tilt_of_each_tail_degrees": [31], "thickness_Å": 22.3, "gauche_bonds_within_the_cell's_tails": 0, "each_molecule's_bonds_to_the_face_Å": ["S–Al 2.21"], "packings_relaxed_with_the_potential": 321, "DFT's_other_packings_above_it_eV_per_molecule": [0.0, 0.03]}, {"molecules_per_nm²": 3.41, "area_per_molecule_Å²": 29.3, "molecules_in_the_cell": 2, "k_points": "2×4", "energy_of_the_equation_per_molecule_eV": {"rev-vdW-DF2": -2.88, "r²SCAN+rVV10": -2.97, "optB88-vdW": -3.56, "BEEF-vdW": -2.4}, "energy_per_area_in_rev-vdW-DF2_eV_per_nm²": -9.8, "change_of_work_function_eV": {"rev-vdW-DF2": 0.98, "r²SCAN+rVV10": 1.11, "optB88-vdW": 0.99, "BEEF-vdW": 1.07}, "tilt_of_each_tail_degrees": [54, 54], "thickness_Å": 16.2, "gauche_bonds_within_the_cell's_tails": 0, "each_molecule's_bonds_to_the_face_Å": ["S–Al 2.21", "S–Al 2.22"], "packings_relaxed_with_the_potential": 900, "DFT's_other_packings_above_it_eV_per_molecule": [0.05, 0.09, 0.09]}, {"molecules_per_nm²": 2.56, "area_per_molecule_Å²": 39.1, "molecules_in_the_cell": 1, "k_points": "2×4", "energy_of_the_equation_per_molecule_eV": {"rev-vdW-DF2": -2.87, "r²SCAN+rVV10": -2.9, "optB88-vdW": -3.52, "BEEF-vdW": -2.54}, "energy_per_area_in_rev-vdW-DF2_eV_per_nm²": -7.3, "change_of_work_function_eV": {"rev-vdW-DF2": 0.96, "r²SCAN+rVV10": 1.07, "optB88-vdW": 0.97, "BEEF-vdW": 1.04}, "tilt_of_each_tail_degrees": [61], "thickness_Å": 12.9, "gauche_bonds_within_the_cell's_tails": 0, "each_molecule's_bonds_to_the_face_Å": ["S–Al 2.21"], "packings_relaxed_with_the_potential": 403, "DFT's_other_packings_above_it_eV_per_molecule": [0.04, 0.24, 0.25, 0.26]}], "between_the_densities": {"molecules_per_nm²_with_the_lowest_energy_per_molecule": {"rev-vdW-DF2": 3.41, "r²SCAN+rVV10": 3.41, "optB88-vdW": 3.41, "BEEF-vdW": 2.56}, "one_density_is_within_0.05_eV_of_the_lowest_in_every_method": false, "energy_of_each_added_molecule_eV": {"from 2.56 to 3.41 per nm²": {"rev-vdW-DF2": -2.9, "r²SCAN+rVV10": -3.2, "optB88-vdW": -3.7, "BEEF-vdW": -2.0}, "from 3.41 to 5.11 per nm²": {"rev-vdW-DF2": -2.6, "r²SCAN+rVV10": -2.7, "optB88-vdW": -3.3, "BEEF-vdW": -1.4}}, "note": "An added molecule's energy is a small difference between two layers, which magnifies their errors several times."}, "structure_of_one_layer": {"molecules_per_nm²": 5.11, "cell_Å": [[4.491, -1.556, 0.0], [-0.898, 4.668, 0.0], [0.0, 0.0, 48.0]], "atoms_Å": ["Al 0.00 0.00 1.00 held", "O 2.92 -0.97 1.14 held", "O 3.87 1.45 1.14 held", "O 1.30 1.07 1.14 held", "Al 0.90 2.59 2.00 held", "Al 2.70 0.52 2.30", "O 0.62 4.05 3.31", "O -0.21 1.62 3.29", "O 2.30 2.11 3.30", "Al -0.00 0.00 4.18", "Al 0.91 2.59 4.64", "O -0.63 3.18 5.49", "O 1.09 0.96 5.52", "O 2.24 3.60 5.51", "Al 2.66 0.51 6.44", "Al 0.05 -0.09 6.78", "O 2.50 1.94 7.64", "O 1.60 -0.51 7.58", "O 4.20 -0.09 7.88", "Al 1.06 2.63 8.35", "S 1.38 3.34 10.42", "C 2.19 1.98 11.34", "C 2.72 2.46 12.69", "C 3.31 1.31 13.50", "C 3.84 1.73 14.87", "C 4.40 0.55 15.67", "C 4.91 0.94 17.05", "C 5.45 -0.25 17.85", "C 5.95 0.12 19.24", "C 6.49 -1.07 20.02", "C 7.00 -0.71 21.42", "C 7.54 -1.91 22.19", "C 8.06 -1.56 23.58", "C 8.60 -2.75 24.35", "C 9.11 -2.40 25.75", "C 9.63 -3.60 26.53", "C 10.11 -3.25 27.94", "C 10.63 -4.45 28.73", "C 11.08 -4.10 30.14", "H 1.45 1.18 11.48", "H 3.02 1.57 10.74", "H 1.90 2.94 13.26", "H 3.49 3.24 12.53", "H 4.12 0.84 12.91", "H 2.53 0.53 13.63", "H 3.03 2.21 15.45", "H 4.62 2.49 14.74", "H 3.61 -0.22 15.77", "H 5.21 0.07 15.09", "H 5.70 1.71 16.96", "H 4.09 1.42 17.63", "H 6.27 -0.72 17.28", "H 4.66 -1.02 17.93", "H 6.74 0.89 19.16", "H 5.13 0.59 19.82", "H 7.30 -1.55 19.44", "H 5.70 -1.84 20.11", "H 7.79 0.06 21.33", "H 6.18 -0.25 22.00", "H 6.75 -2.68 22.27", "H 8.36 -2.38 21.61", "H 8.85 -0.79 23.50", "H 7.24 -1.09 24.16", "H 9.42 -3.22 23.78", "H 7.81 -3.52 24.44", "H 8.29 -1.92 26.32", "H 9.90 -1.63 25.67", "H 8.84 -4.36 26.60", "H 10.46 -4.07 25.97", "H 10.91 -2.48 27.88", "H 9.28 -2.78 28.50", "H 11.47 -4.91 28.17", "H 9.84 -5.22 28.77", "H 11.46 -4.98 30.68", "H 10.24 -3.68 30.73", "H 11.88 -3.34 30.13", "H 3.67 -0.31 8.71"]}, "run_times": ["rev-vdW-DF2 relaxation of a molecule in VASP, with the learned potential PET-MAD-S choosing the steps, 2 runs (57 atoms): 484 to 577 s each on 32 vCPUs (AMD EPYC).", "single points of a molecule in VASP, in rev-vdW-DF2, optB88-vdW, BEEF-vdW (57 atoms): 556 s on 32 vCPUs (AMD EPYC).", "single points of a molecule in VASP, in r²SCAN+rVV10 (57 atoms): 564 s on 32 vCPUs (AMD EPYC).", "search over packings with the learned potential PET-MAD-S and D3, 13 runs (29 to 97 atoms): 106 to 988 s each on 16 vCPUs (AMD EPYC, Intel Xeon).", "rev-vdW-DF2 relaxation in VASP, with the learned potential PET-MAD-S choosing the steps, 15 runs (60 to 174 atoms): 600 to 2,014 s each on 32 vCPUs (AMD EPYC, Intel Xeon).", "rev-vdW-DF2 relaxation in VASP, with the learned potential PET-MAD-S choosing the steps, 4 runs (20 to 40 atoms): 423 to 1,110 s each on 16 vCPUs (AMD EPYC, Intel Xeon).", "single points in VASP, in rev-vdW-DF2, optB88-vdW, BEEF-vdW, 4 runs (60 to 174 atoms): 470 to 1,639 s each on 32 vCPUs (AMD EPYC).", "single points in VASP, in r²SCAN+rVV10, 6 runs (20 to 174 atoms): 382 to 2,150 s each on 32 vCPUs (AMD EPYC, Intel Xeon).", "single points in VASP, in rev-vdW-DF2, with spin, 3 runs (77 to 174 atoms): 349 to 1,377 s each on 32 vCPUs (AMD EPYC).", "single points in VASP, in rev-vdW-DF2, optB88-vdW, BEEF-vdW, 2 runs (20 to 40 atoms): 612 to 829 s each on 16 vCPUs (AMD EPYC).", "search over packings with the learned potential PET-MAD-S and D3, 7 runs (78 to 174 atoms): 530 to 3,998 s each on 32 vCPUs (AMD EPYC, Intel Xeon)."]}